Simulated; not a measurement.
{"property": "nucleation of a metal on a surface: a small cluster, flat against heaped", "metal": "Ru", "atoms": 2, "substrate": "hydroxylated monoclinic HfO₂(-111), with 2.3 terminal OH and 2.3 bridging OH per nm²", "series": ["Ru clusters on hydroxylated monoclinic HfO₂(-111), with 2.3 terminal OH and 2.3 bridging OH per nm², by the number of atoms", "Clusters of 2 atoms on hydroxylated monoclinic HfO₂(-111), with 2.3 terminal OH and 2.3 bridging OH per nm², by the metal", "Clusters of 2 Ru atoms, by the substrate"], "slab": "The slab was cut from the bulk crystal, with 3 trilayers, of which the lowest is held. Water was split on it, at places that were sought with the learned potential PET-MAD and ranked in r²SCAN+rVV10. Its back has the same ending, which is held too. Its cell has 126 atoms. A terminal OH can lean over to bridge two Hf at almost no change of energy, so an adsorbate can move it. On the like face of ZrO₂ every OH is bridging.", "method": "Plane-wave PAW DFT, with a dipole correction, a 2×2 k-mesh and 0.03 eV of Gaussian smearing, from which the energies are extrapolated to none. r²SCAN+rVV10 (cutoff 570 eV) chose the structures. PBEsol (510 eV) and rev-vdW-DF2 (510 eV) relaxed those again wherever they give a value, with no wider search. All are on r²SCAN+rVV10's lattice. HSE06+D3(BJ) (510 eV) gives single points on r²SCAN+rVV10's structures. In the DFT code each final energy had a search for lower electronic states with collinear spins, which doesn't try every magnetic order. There is no spin–orbit, zero-point or thermal term, and no vibrations were calculated. The free atom is in each method's lowest state, which needn't be the real atom's.", "search": "The learned potentials PET-MAD-S v1.6.0 and PET-OMat-S v1.0.0 (with D3) and a third one relaxed 350 random, grown and altered starts, and any that split or came within 4.3 Å of its periodic image was dropped. r²SCAN+rVV10 at 450 eV on a 1×1 k-mesh shifted off Γ began to relax 20 of their low structures, and went on with 8, of which 4 had the full settings. A potential also chose some of the relaxations' steps, but every structure here ends on DFT's own forces (at most 0.06 eV/Å, or 0.08 in the other relaxed methods).", "definitions": "A cluster is heaped if an atom sits on top of others, or stands over 1.2 Å above one and clearly further from the slab, so an upright one counts. Any other is called flat, and can be tilted, puckered or even three-dimensional. Either may be a saddle. One under which a bond of the slab has parted counts apart, as reacted. Reactions, alloying and defects weren't searched for. But for their difference, the energies are of the lower of flat and heaped, and a positive binding is a gain.", "known_errors": "This method missed our own marks against measurements. In r²SCAN+rVV10, dimers' binding on metals had a median error of 47% (0.09 eV; always guessing the measured median gives 34%), too strong in 6 of 14, with the right sign in 10 of 11 changes over 0.1 eV. Lone atoms' binding, nearly all on metals, had a median error of 26% (0.53 eV; always guessing the measured median gives 15%), too strong in 21 of 26, with the right sign in 48 of 62 changes over 0.1 eV. Whether the flat cluster of six is the lower gave the observed wetting in 50 of 59 pairs, and wrongly said 'wets' in 9 and 'does not wet' in 0, while guessing that metals alone are wetted gets 50. No nitride, silica or passivated face was among these. A search of twice the effort from another seed, on 25 random pairs of this sort, ended over 0.1 eV lower for 8 of 129 structures and as much higher for 1 (by at most 1.2 eV, or 11% of that one's binding against free atoms). It found 6 forms that the first hadn't, and missed 3. With a denser mesh (and a metal one layer thicker) or a wider sheet, the binding per atom of 12 clusters of four against free atoms moved by at most 0.09 eV (2%). Heaped less flat moved by at most 0.11 eV (10% of its mean size), but for one case whose new search missed the lowest heap, by 2.0 eV.", "doubts": ["Some of these results are doubtful; see the notes after them."], "energies_eV": {"heaped less flat, for the whole cluster (positive if flat is lower)": {"r²SCAN+rVV10": 0.49, "PBEsol": 0.95, "rev-vdW-DF2": 0.84, "HSE06+D3(BJ)": 0.53}, "binding per atom, against lone adatoms": {"r²SCAN+rVV10": 0.31, "PBEsol": 0.68, "rev-vdW-DF2": 0.64, "HSE06+D3(BJ)": 0.15}, "binding of the last atom, against a lone adatom": {"r²SCAN+rVV10": 0.61, "PBEsol": 1.36, "rev-vdW-DF2": 1.28, "HSE06+D3(BJ)": 0.3}, "energy per atom over the bulk metal": {"r²SCAN+rVV10": 3.65, "PBEsol": 3.89, "rev-vdW-DF2": 3.68}, "binding per atom, against free atoms": {"r²SCAN+rVV10": 3.02, "PBEsol": 3.88, "rev-vdW-DF2": 3.48, "HSE06+D3(BJ)": 2.62}}, "agreement_on_the_sign": {"heaped less flat, for the whole cluster (positive if flat is lower)": "all 4 methods agree", "binding per atom, against lone adatoms": "all 4 methods agree"}, "reacted_over_the_lowest_intact_in_r²SCAN+rVV10_eV": -0.11, "structures_in_r²SCAN+rVV10": {"surface_cell_ang": [[11.87, 0.0], [-4.94, 11.03]], "flat": {"shape": "a line", "raised_atoms": 0, "distances_between_neighbours_ang": [2.16], "each_atom's_nearest_in_the_slab_ang": ["O 2.01", "O 2.13, O 2.17"], "heights_over_the_clean_slab's_highest_atom_but_H_ang": [0.8, 0.38], "largest_move_of_a_slab_atom_but_H_ang": 0.31, "bader_charge_e": 0.19, "atoms'_Hirshfeld_moments_muB": [1.3, 0.7], "moment_of_the_cell_muB": 2.0, "highest_filled_and_lowest_empty_level_on_the_mesh_from_the_vacuum_eV": [-4.34, -3.29], "binding_within_the_cluster_lifted_off_and_frozen_eV": 2.81, "binding_of_that_frozen_cluster_to_the_slab_eV": 3.24, "distance_to_its_periodic_image_ang": 10.5, "atoms_from_its_middle_ang": ["Ru 0.28 1.02 0.21", "Ru -0.28 -1.02 -0.21"], "nearest_slab_atoms_ang": ["O 0.08 1.86 -1.61", "O -1.91 -2.36 -0.46", "O 0.29 -2.33 -1.85", "Hf 1.26 -0.28 -2.17", "H -2.68 -2.05 0.03", "Hf -1.74 -1.77 -2.53", "O -0.50 -0.17 -3.39"]}, "heaped": {"shape": "a line", "raised_atoms": 1, "distances_between_neighbours_ang": [2.25], "each_atom's_nearest_in_the_slab_ang": ["O 3.39", "O 2.07, O 2.19, O 2.20"], "heights_over_the_clean_slab's_highest_atom_but_H_ang": [2.08, 0.1], "largest_move_of_a_slab_atom_but_H_ang": 0.34, "bader_charge_e": 0.13, "atoms'_Hirshfeld_moments_muB": [3.1, 0.8], "moment_of_the_cell_muB": 4.0, "highest_filled_and_lowest_empty_level_on_the_mesh_from_the_vacuum_eV": [-4.15, -3.0], "binding_within_the_cluster_lifted_off_and_frozen_eV": 2.83, "binding_of_that_frozen_cluster_to_the_slab_eV": 2.73, "distance_to_its_periodic_image_ang": 11.1, "atoms_from_its_middle_ang": ["Ru -0.46 0.27 0.99", "Ru 0.46 -0.27 -0.99"], "nearest_slab_atoms_ang": ["O 2.53 -0.34 -0.99", "O 0.99 -0.60 -3.08", "O -1.37 -0.32 -2.22", "Hf -0.14 1.37 -2.96", "H 1.91 -2.52 -1.10", "Hf -0.30 -2.23 -2.73", "H 3.10 -0.14 -0.24", "O 1.44 -3.08 -1.73", "O 1.90 1.84 -2.93", "Hf 2.99 0.00 -3.07"]}, "reacted": {"shape": "a line", "distances_between_neighbours_ang": [2.21], "each_atom's_nearest_in_the_slab_ang": ["O 2.04", "O 2.03, O 2.13"], "heights_over_the_clean_slab's_highest_atom_but_H_ang": [0.49, 0.33], "slab_bonds_parted": {"Hf–O": 1}, "largest_move_of_a_slab_atom_but_H_ang": 3.14, "bader_charge_e": 0.14, "atoms'_Hirshfeld_moments_muB": [1.2, 0.8], "moment_of_the_cell_muB": 2.0, "highest_filled_and_lowest_empty_level_on_the_mesh_from_the_vacuum_eV": [-4.15, -3.13], "distance_to_its_periodic_image_ang": 10.0, "atoms_from_its_middle_ang": ["Ru 0.11 -1.10 0.08", "Ru -0.11 1.10 -0.08"], "nearest_slab_atoms_ang": ["O 0.73 1.34 -1.91", "O -0.29 -2.49 -1.35", "O 0.75 3.04 -0.02", "Hf 1.18 -0.71 -2.26", "H -2.41 -0.69 -0.53", "Hf -1.38 1.71 -2.46", "H 0.37 3.79 0.45", "O -3.01 -1.29 -1.02", "O -0.95 -0.32 -3.03", "Hf 1.62 3.34 -1.94"]}}, "states_in_HSE06+D3(BJ)": {"flat": {"moment_of_the_cell_muB": 2.0, "highest_filled_and_lowest_empty_level_on_the_mesh_from_the_vacuum_eV": [-4.59, -2.72]}, "heaped": {"moment_of_the_cell_muB": 4.0, "highest_filled_and_lowest_empty_level_on_the_mesh_from_the_vacuum_eV": [-4.78, -2.61]}, "clean slab": {"band_edges_from_the_vacuum_on_a_2x2_mesh_through_Gamma_eV": [-7.74, -1.76]}, "D3's_part_of_heaped_less_flat_which_can_jump_with_coordination_eV": 0.26}, "lone_adatom": {"binding_against_the_free_atom_eV": {"r²SCAN+rVV10": 2.72, "PBEsol": 3.2, "rev-vdW-DF2": 2.85, "HSE06+D3(BJ)": 2.47}, "in_r²SCAN+rVV10": {"each_atom's_nearest_in_the_slab_ang": ["O 2.05, O 2.07"], "heights_over_the_clean_slab's_highest_atom_but_H_ang": [0.12], "largest_move_of_a_slab_atom_but_H_ang": 0.99, "bader_charge_e": 0.21, "atoms'_Hirshfeld_moments_muB": [1.9], "moment_of_the_cell_muB": 2.0, "highest_filled_and_lowest_empty_level_on_the_mesh_from_the_vacuum_eV": [-4.66, -2.92]}}, "free_atom's_unpaired_electrons": {"r²SCAN+rVV10": 4.0, "PBEsol": 4.0, "rev-vdW-DF2": 4.0, "HSE06+D3(BJ)": 4.0}, "bulk_metal_cohesive_energy_eV": {"r²SCAN+rVV10": 6.67, "PBEsol": 7.77, "rev-vdW-DF2": 7.16}, "clean_slab_in_r²SCAN+rVV10": {"band_edges_from_the_vacuum_on_a_2x2_mesh_through_Gamma_eV": [-7.01, -2.15]}, "notes_on_the_results": {"doubts": ["The lone adatom is only metastable. A separate search found one that stretches or opens a bond of the surface, and is more strongly bound by 0.51 eV in PBEsol (14% of its binding), 0.48 eV in rev-vdW-DF2 (14% of its binding) and 0.47 eV in r²SCAN+rVV10 (15% of its binding).", "With 2 Ru a reacted structure lies lower in r²SCAN+rVV10, so the intact ones that the energies use are only metastable."]}, "run_times": ["relaxations with a learned potential, and not DFT, 6 runs (127 to 128 atoms): 1 to 14 s each on one shared H100.", "search for a cluster's structures on the learned potential PET-MAD-S v1.6.0, 2 runs (127 to 128 atoms): 836 to 1,003 s each on 8 vCPUs (AMD EPYC).", "search for a cluster's structures on the learned potential PET-OMat-S v1.0.0, 2 runs (127 to 128 atoms): 474 to 562 s each on 8 vCPUs (AMD EPYC).", "r²SCAN+rVV10 points of a first look at a cluster, in the DFT code, 13 runs (127 to 128 atoms): 440 to 1,308 s each on 8 vCPUs (AMD EPYC, Intel Xeon).", "r²SCAN+rVV10 points of a first look at a cluster (first steps chosen on PET-MAD-S v1.6.0, corrected to them), in the DFT code, 4 runs (128 atoms): 495 to 974 s each on 16 vCPUs (AMD EPYC, Intel Xeon).", "r²SCAN+rVV10 points of a first look at a cluster (first steps chosen on PET-OMat-S v1.0.0, corrected to them), in the DFT code, 2 runs (128 atoms): 824 to 927 s each on 16 vCPUs (Intel Xeon).", "r²SCAN+rVV10 points of a first look at a cluster, in the DFT code, 5 runs (128 atoms): 321 to 731 s each on 16 vCPUs (AMD EPYC, Intel Xeon).", "r²SCAN+rVV10 points of a first look at a cluster (first steps chosen on PET-OMat-S v1.0.0, corrected to them), in the DFT code, 3 runs (127 to 128 atoms): 445 to 1,870 s each on 8 vCPUs (AMD EPYC, Intel Xeon).", "r²SCAN+rVV10 points that relax a cluster, in the DFT code, 6 runs (127 to 128 atoms): 45 to 625 s each on 8 vCPUs (AMD EPYC, Intel Xeon).", "r²SCAN+rVV10 points that relax a cluster (first steps chosen on PET-MAD-S v1.6.0, corrected to them), in the DFT code, 2 runs (128 atoms): 469 to 917 s each on 8 vCPUs (AMD EPYC).", "r²SCAN+rVV10 points that relax a cluster (first steps chosen on PET-OMat-S v1.0.0, corrected to them), in the DFT code, 3 runs (127 to 128 atoms): 142 to 873 s each on 8 vCPUs (AMD EPYC, Intel Xeon).", "r²SCAN+rVV10 points that relax a cluster, with the search for lower states, in the DFT code, 3 runs (127 to 128 atoms): 1,073 to 2,809 s each on 16 vCPUs (AMD EPYC, Intel Xeon).", "r²SCAN+rVV10 points that relax a cluster, with the search for lower states (first steps chosen on PET-MAD-S v1.6.0, corrected to them), in the DFT code (128 atoms): 1,598 s on 16 vCPUs (AMD EPYC).", "r²SCAN+rVV10 points that relax a cluster, with the search for lower states (first steps chosen on PET-OMat-S v1.0.0, corrected to them), in the DFT code (128 atoms): 2,221 s on 16 vCPUs (AMD EPYC).", "PBEsol points that relax a cluster, with the search for lower states, in the DFT code, 2 runs (127 to 128 atoms): 1,083 to 1,596 s each on 16 vCPUs (Intel Xeon).", "rev-vdW-DF2 points that relax a cluster, with the search for lower states, in the DFT code, 2 runs (127 to 128 atoms): 1,119 to 1,207 s each on 16 vCPUs (Intel Xeon).", "HSE06+D3(BJ) single point of a cluster on its slab, with the search for lower states, in the DFT code, 3 runs (127 to 128 atoms): 127 to 437 s each on one H200.", "r²SCAN+rVV10 single points of a cluster lifted off its slab, with the search for lower states, in the DFT code, 2 runs (2 atoms): 179 to 463 s each on 8 vCPUs (Intel Xeon).", "PBEsol points that relax a cluster, with the search for lower states (first steps chosen on PET-MAD-S v1.6.0, corrected to them), in the DFT code (128 atoms): 1,152 s on 16 vCPUs (AMD EPYC).", "rev-vdW-DF2 points that relax a cluster, with the search for lower states (first steps chosen on PET-MAD-S v1.6.0, corrected to them), in the DFT code (128 atoms): 1,528 s on 16 vCPUs (Intel Xeon).", "r²SCAN+rVV10 relaxation of a clean slab (126 atoms): 1,119 s on 16 vCPUs (Intel Xeon).", "test of whether clusters break a slab's bonds, on the learned potential PET-MAD-S v1.6.0 (130 atoms): 533 s on 4 vCPUs (AMD EPYC).", "test of whether clusters break a slab's bonds, on the learned potential PET-OMat-S v1.0.0 (130 atoms): 415 s on 4 vCPUs (AMD EPYC).", "drawing of a cluster's random starts, 14 runs (127 to 132 atoms): 2 to 3 s each on 4 vCPUs (AMD EPYC).", "r²SCAN+rVV10 points of a first look at a cluster (first steps chosen on PET-MAD-S v1.6.0, corrected to them), in the DFT code (127 atoms): 666 s on 8 vCPUs (AMD EPYC).", "PBEsol relaxation of a clean slab, 2 runs (126 atoms): 166 to 484 s each on 16 vCPUs (Intel Xeon).", "rev-vdW-DF2 relaxation of a clean slab, 2 runs (126 atoms): 266 to 363 s each on 16 vCPUs (Intel Xeon).", "r²SCAN+rVV10 single point of a clean slab, with the search for lower states, in the DFT code (126 atoms): 700 s on 16 vCPUs (Intel Xeon).", "r²SCAN+rVV10 states of a free atom in the DFT code (1 atoms): 60 s on 8 vCPUs (AMD EPYC).", "r²SCAN+rVV10 relaxation of a bulk metal in the DFT code (2 atoms): 21 s on 8 vCPUs (AMD EPYC).", "r²SCAN+rVV10 single point of a clean slab, for its band edges, in the DFT code (126 atoms): 10 s on one H200.", "PBEsol single point of a clean slab, with the search for lower states, in the DFT code (126 atoms): 386 s on 16 vCPUs (Intel Xeon).", "PBEsol states of a free atom in the DFT code (1 atoms): 14 s on 8 vCPUs (AMD EPYC).", "PBEsol relaxation of a bulk metal in the DFT code (2 atoms): 10 s on 8 vCPUs (AMD EPYC).", "rev-vdW-DF2 single point of a clean slab, with the search for lower states, in the DFT code (126 atoms): 333 s on 16 vCPUs (Intel Xeon).", "rev-vdW-DF2 states of a free atom in the DFT code (1 atoms): 30 s on 8 vCPUs (AMD EPYC).", "rev-vdW-DF2 relaxation of a bulk metal in the DFT code (2 atoms): 11 s on 8 vCPUs (AMD EPYC).", "HSE06+D3(BJ) single point of a clean slab, with the search for lower states, in the DFT code (126 atoms): 95 s on one H200.", "HSE06+D3(BJ) states of a free atom in the DFT code (1 atoms): 48 s on 8 vCPUs (AMD EPYC).", "HSE06+D3(BJ) single point of a clean slab, for its band edges, in the DFT code (126 atoms): 20 s on one H200."]}